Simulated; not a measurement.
{"formula": "TiNb2Pt", "space_group": "Ama2", "property": "Bader charges", "method": {"name": "r²SCAN, with Bader's analysis of the density", "program": "our DFT code", "known_error": "In our tests on over 100 crystals, our DFT code's and VASP's mean charges of an element differed by 0.01 e in the median, and by about 0.3 e at most, in perchlorates, where our DFT code's match a calculation with all the electrons."}, "notes": ["Sites are numbered by element in the order of the structure's list, and are given only where an element's atoms differ by 0.05 e or more.", "A Bader charge is not an oxidation state: in a salt it's usually smaller, and in an alloy it also counts how the atoms share the space.", "Our own script averages the atoms' charges, and gives any maximum of the density on a bond between two like atoms of a non-metal or metalloid to those atoms.", "Electrons between the atoms, as in an electride, count as an atom's unless the density has a maximum there.", "The values leave out spin–orbit coupling."], "structure": {"cell": {"a": 5.137, "b": 7.245, "c": 7.22}, "sites": [["Ti", "4b", 0.25, 0.1242, 0], ["Nb", "4a", 0, 0, 0.3723], ["Nb", "4b", 0.25, 0.375, 0.2499], ["Pt", "4b", 0.25, 0.2538, 0.6242]], "relaxed_in": "r²SCAN", "starting_structure": "a guess, made by putting other elements into another crystal's structure, and relaxing or resizing it with learned potentials"}, "values": {"mean_charges_e": {"Ti": 1.19, "Nb": 0.56, "Pt": -2.32}, "charges_of_unlike_sites_e": {"Nb1": 0.65, "Nb2": 0.48}, "mean_basin_volumes_Å3": {"Ti": 10.6, "Nb": 16.0, "Pt": 24.6}}, "ground_state": {"method": "r²SCAN", "program": "our DFT code", "energy_above_hull_meV_per_atom": 0, "magnetic_order": "none"}, "notes_on_the_results": {"notes": ["The remaining notes are on the crystal's structure and ground state.", "An estimate puts this formula's other structure higher. It rests on a stored DFT result in VASP's r²SCAN+D4, shifted by a fit to the scale of our DFT code's r²SCAN. Only the shift depends on a structure that a learned potential relaxed."]}, "run_times": {"this_property": ["Our DFT code, r²SCAN single point with Bader charges (8 atoms, 640 k-points): 54 s on 4 vCPUs (AMD EPYC)."]}}